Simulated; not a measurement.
{"material": "Fm-3m Ag(110) on I-42d MgGeAs₂(110)", "family": "metals on semiconductors and insulators", "design": {"substrate": "MgGeAs2", "film": "Ag", "fit": 1}, "method": "One abrupt interface between two stoichiometric slabs in vacuum, at 0 K, with the film strained to the substrate. Indices are on the axes of each space group's standard setting. Each crystal was relaxed beforehand in r²SCAN+rVV10 in VASP. The learned potential PET-MAD ranked its faces and endings, and with D3 chose the arrangement, and but for magnetic metals and some other magnets set the film's thinning and inner displacements and each slab's far face, which DFT holds as they are. r²SCAN+rVV10 in our DFT code (PAW, 480 eV, dipole correction) relaxed up to 6 Å on each side of the interface, and the same atoms of each slab alone, for up to three pairs of endings. The values are those of the pair with the highest work of separation less the cost of its two cuts, which is the potential's less what the bare slabs gain in DFT. Band edges are those of the unstrained bulk crystals in HSE06, plus any spin–orbit shift from r²SCAN in VASP, lined up by the atoms' potentials in each slab's middle, and followed to the interface along any field there.", "check_against_measurements": {"summary": "The barriers were compared with published measurements on 249 pairs, whatever face was measured and with a pair's two barriers related by its measured gap, and were 0.45 eV off for electrons and 0.53 for holes (root mean square), with the largest misses on wide gaps. Their differences between two substrates under one metal beat predicting none, though for electrons only narrowly without the gaps of over 5 eV, but those between two metals on one substrate didn't: they were 0.44 eV off against 0.38, though 70% of those measured at 0.2 eV or more had the right sign. The works were compared with those of 62 pairs, mostly from liquid drops on ceramics or glass and then raised by 28% (the median by which the solid metals' calculated surface energies exceed their liquids' measured surface tensions), and were 0.76 J/m² too high on average, most of all on nitrides, SiC and diamond, and their differences were worse than predicting none (1.04 against 0.54 J/m²). The dipole is unchecked. Where two metals' barriers were calculated to differ by 0.65 eV or more, the measured difference was typically a third of that, so a ranking of metals is the calculation's, and may not hold in real contacts. The 25 electron barriers that were calculated at 0.6 eV or less, with 1.5 eV or more for holes, were 0.5 eV too low on average. About a fifth of the library was added after this comparison: most of its magnets, ordered alloys and semimetals, every crystal of over 24 atoms, and those with Pr, Nd or a noble gas. Eleven electron barriers with those metals, seven of them Cr's, were then 0.77 eV off, or 0.43 without Cr on BN, which was 2.2 eV too low. Three more were stopped unfinished.", "properties": {"electron barrier": {"bar": "missed, with an error in a change of substrate of 0.63 eV, against a bar of 0.40 and 1.31 for predicting no change", "least_change_taken_as_resolved": "0.65 eV"}, "hole barrier": {"bar": "missed, with an error in a change of substrate of 0.80 eV, against a bar of 0.40 and 1.71 for predicting no change", "least_change_taken_as_resolved": "0.8 eV"}}, "failed": {"a barrier's change between two metals on one substrate": "an error of 0.44 eV, against a bar of 0.40 and 0.38 for predicting no change", "work of separation": "an error in a change of 1.04 J/m², against a bar of 0.45 and 0.54 for predicting no change"}}, "known_limit": "Against measurements of liquid metals on crystals with a gap, this method's works of separation did worse than predicting no change. They are those of ideal, clean faces, and can be many times the measured ones, above all on diamond, SiC and nitrides. Our DFT code often warns that a k-mesh, which is shifted off Γ, lacks the crystal's symmetry. For 107 bulk crystals with that warning, the HSE06 gaps were within 0.1 eV of VASP's. Its effect on the slabs is untested.", "warnings": ["Nothing tests how far the two crystals would react in time, or whether this interface could be grown. Other faces, endings or oxygen contents can give very different values."], "substrate": {"formula": "MgGeAs2", "space_group": "I-42d", "lattice_lengths_A": [5.944, 5.944, 11.071], "face": "(110)", "cells_in_the_ending": 1, "outer_planes_before_relaxing": "MgGeAs₂, MgGeAs₂ at 2.2 Å", "on_the_relaxed_bare_face": "each element's outermost atom lies at a depth of 0.0 Å for As, 0.8 Å for Mg and 0.9 Å for Ge", "hse06_gap_eV": 1.51, "r2scan_rvv10_gap_without_spin_orbit_coupling_eV": 1.25, "spin_orbit_coupling_included": true, "bare_ionisation_energy_eV": 5.35, "bare_electron_affinity_eV": 3.83}, "film": {"formula": "Ag", "space_group": "Fm-3m", "lattice_lengths_A": [4.083, 4.083, 4.083], "face": "(110)", "cells_in_the_ending": 1, "outer_planes_before_relaxing": "Ag, Ag at 1.4 Å, Ag at 2.9 Å", "note": "The lattice lengths are the unstrained crystal's, and the bare levels the strained film's.", "bare_work_function_eV": 4.25}, "fit": "4 cells of Ag(110) on 1 of MgGeAs₂(110), with [1-11] along [1-11], in 46.5 Å² and 76 atoms; the film is strained by +2.9% and −4.1% in the plane and +0.0% along its normal", "values": {"electron_barrier_eV": 0.94, "hole_barrier_eV": 0.57, "work_of_separation_J_per_m2": 1.29, "shortest_distance_across_A": 2.56, "interface_dipole_eV": -0.52}, "standard_errors": {}, "definitions": {"electron_barrier_eV": "The substrate's conduction edge less the Fermi level.", "hole_barrier_eV": "The Fermi level less the substrate's valence edge.", "work_of_separation_J_per_m2": "The energy to part the interface into two relaxed slabs, with the film still strained.", "shortest_distance_across_A": "The shortest distance between an atom of the substrate and one of the film.", "interface_dipole_eV": "How far joining raises the film's levels against the substrate's, from where a common vacuum level puts them."}, "search": ["the learned potential PET-MAD, with D3's dispersion, relaxed 32 placings, and has a work of separation of 1.30 J/m² for this one", "MgGeAs₂ ends, before relaxing and in one cell of its face, in MgGeAs₂, MgGeAs₂ at 2.2 Å"], "other_endings": [], "bonding": "shortest distance across 2.56 Å (Ag–As, the film's atom first); contacts within 1.17 times their covalent radii and 0.7 Å of both atoms' shortest: Ag–As 8.6 per nm² at 2.56–2.79 Å, Ag–Ge 2.1 per nm² at 2.67 Å, Ag–Mg 2.1 per nm² at 2.88 Å", "structure": {"cell_A": [[6.95, 0.0, 0.0], [-1.867, 6.695, 0.0], [0.0, 0.0, 48.0]], "symbols": "As Mg Ge As As Mg Ge As As Mg Ge As As Mg Ge As As Mg Ge As As Mg Ge As As Mg Ge As As Mg Ge As As Mg Ge As As Mg Ge As As Mg Ge As Ag Ag Ag Ag Ag Ag Ag Ag Ag Ag Ag Ag Ag Ag Ag Ag Ag Ag Ag Ag Ag Ag Ag Ag Ag Ag Ag Ag Ag Ag Ag Ag", "substrate_atoms": 44, "positions_from_the_learned_potential_A": [[2.47, 0.64, 7.24], [2.82, 3.09, 8.01], [-1.38, 6.54, 8.1], [5.22, 4.19, 7.61], [5.89, 0.88, 9.62], [3.42, 0.01, 9.64], [-0.91, 3.31, 9.73], [1.39, 4.11, 9.9], [4.88, 4.09, 11.75], [5.07, 6.69, 11.87], [2.56, 3.35, 11.88], [2.45, 0.91, 11.94], [1.5, 4.27, 13.86], [-0.93, 3.35, 13.97], [1.61, 6.7, 13.97], [5.79, 0.75, 14.07], [2.31, 0.75, 15.96], [2.54, 3.35, 16.07], [-1.87, 6.7, 16.07], [4.98, 4.27, 16.17], [5.91, 0.92, 18.07], [1.61, 6.7, 18.17], [-0.93, 3.35, 18.17], [1.38, 4.1, 18.27], [4.85, 4.1, 20.17], [-1.87, 6.7, 20.27], [2.54, 3.35, 20.27], [2.44, 0.92, 20.37], [1.5, 4.27, 22.27], [-0.93, 3.35, 22.37], [1.61, 6.7, 22.37], [5.79, 0.75, 22.48], [2.29, 0.79, 24.35], [2.55, 3.38, 24.5], [5.07, 6.69, 24.48], [5.01, 4.26, 24.58], [5.89, 0.91, 26.48], [3.42, 0.05, 26.55], [-0.82, 3.34, 26.54], [1.44, 4.16, 26.74], [4.96, 4.05, 28.56], [-1.81, 6.67, 28.64], [2.53, 3.45, 28.83], [2.49, 1.01, 28.77], [1.34, 3.72, 40.76], [1.18, 1.21, 39.45], [1.35, 3.72, 37.95], [1.18, 1.21, 36.53], [1.34, 3.73, 35.08], [1.18, 1.23, 33.69], [1.31, 3.75, 32.15], [1.12, 1.21, 30.93], [3.55, 2.05, 40.76], [1.51, 6.23, 39.45], [3.55, 2.05, 37.95], [1.51, 6.24, 36.53], [3.56, 2.05, 35.1], [1.5, 6.23, 33.61], [3.54, 2.06, 32.25], [1.54, 6.28, 30.69], [-0.86, 5.39, 40.76], [5.92, 2.88, 39.45], [-0.86, 5.4, 37.95], [5.92, 2.89, 36.53], [-0.86, 5.4, 35.09], [5.93, 2.9, 33.59], [-0.88, 5.39, 32.2], [5.88, 2.87, 30.67], [5.75, 0.37, 40.76], [3.72, 4.56, 39.45], [5.76, 0.37, 37.95], [3.72, 4.56, 36.53], [5.75, 0.38, 35.09], [3.72, 4.57, 33.7], [5.74, 0.41, 32.19], [3.66, 4.61, 30.92]], "relaxed_positions_A": [[2.47, 0.64, 7.24], [2.82, 3.09, 8.01], [-1.38, 6.54, 8.1], [5.22, 4.19, 7.61], [5.89, 0.88, 9.62], [3.42, 0.01, 9.64], [-0.91, 3.31, 9.73], [1.39, 4.11, 9.9], [4.88, 4.09, 11.75], [5.07, 6.69, 11.87], [2.56, 3.35, 11.88], [2.45, 0.91, 11.94], [1.5, 4.27, 13.86], [-0.93, 3.35, 13.97], [1.61, 6.7, 13.97], [5.79, 0.75, 14.07], [2.31, 0.75, 15.96], [2.54, 3.35, 16.07], [-1.87, 6.7, 16.07], [4.98, 4.27, 16.17], [5.91, 0.92, 18.07], [1.61, 6.7, 18.17], [-0.93, 3.35, 18.17], [1.38, 4.1, 18.27], [4.85, 4.1, 20.17], [-1.87, 6.7, 20.27], [2.54, 3.35, 20.27], [2.44, 0.92, 20.37], [1.5, 4.27, 22.27], [-0.93, 3.35, 22.37], [1.61, 6.7, 22.37], [5.79, 0.75, 22.48], [2.29, 0.78, 24.34], [2.57, 3.36, 24.48], [5.08, 6.68, 24.47], [5.01, 4.25, 24.59], [5.89, 0.91, 26.46], [3.42, -0.0, 26.53], [-0.81, 3.33, 26.54], [1.47, 4.11, 26.72], [4.96, 4.0, 28.57], [-1.73, 6.62, 28.54], [2.53, 3.41, 28.84], [2.55, 0.96, 28.78], [1.33, 3.75, 40.8], [1.16, 1.24, 39.48], [1.33, 3.75, 37.98], [1.16, 1.24, 36.56], [1.32, 3.75, 35.12], [1.15, 1.25, 33.71], [1.29, 3.78, 32.19], [1.1, 1.24, 30.92], [3.54, 2.08, 40.8], [1.5, 6.26, 39.48], [3.54, 2.08, 37.98], [1.5, 6.27, 36.56], [3.54, 2.08, 35.11], [1.49, 6.26, 33.65], [3.52, 2.09, 32.26], [1.5, 6.3, 30.8], [-0.87, 5.42, 40.8], [5.91, 2.91, 39.48], [-0.87, 5.43, 37.98], [5.91, 2.92, 36.56], [-0.87, 5.43, 35.12], [5.9, 2.93, 33.63], [-0.91, 5.43, 32.24], [5.87, 2.93, 30.75], [5.74, 0.4, 40.8], [3.71, 4.59, 39.48], [5.74, 0.41, 37.98], [3.7, 4.59, 36.56], [5.73, 0.41, 35.13], [3.7, 4.6, 33.72], [5.72, 0.45, 32.22], [3.63, 4.64, 30.95]], "largest_force_eV_per_A": 0.016}, "run_times": ["structure search with the learned potential PET-MAD and D3 (76 atoms): 147 s on 16 vCPUs (AMD EPYC).", "r²SCAN+rVV10 potentials and edges of a bulk crystal in our DFT code (8 atoms): 6 s on 16 vCPUs (AMD EPYC).", "HSE06 band edges of a bulk crystal in our DFT code (8 atoms): 21 s on 16 vCPUs (AMD EPYC).", "r²SCAN+rVV10 relaxation of a slab in our DFT code, 3 runs (32 to 76 atoms): 37 to 481 s each on 16 vCPUs (AMD EPYC).", "r²SCAN+rVV10 single point of a slab in our DFT code, 3 runs (32 to 76 atoms): 50 to 335 s each on 16 vCPUs (AMD EPYC, Intel Xeon)."]}